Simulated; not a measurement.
{"property": "cleavage with guests", "host": "Fe", "host_structure": "bcc", "plane": "(1 1 0)", "guest": "Pd on Fe sites", "coverage": "4.55 per nm², which is 1 in 4 of the plane's own cells", "series": ["The cleavage of bcc Fe on (1 1 0), with guests on Fe sites, 1 in 4 cells", "The cleavage of bcc Fe on (1 1 0), with Pd on Fe sites"], "definition": "The guests lie in an ordered sheet at the cut. The work of separation is the energy to part the crystal at a cut, per unit area, and so is the sum of the two new faces' energies. The rigid one moves the two sides apart with no atom relaxed, and the traction is its slope with the opening. The relaxed work's change for each guest is the guest's energy on the new face less that in the crystal, which is the segregation energy in Rice and Wang's theory of embrittlement. A negative one weakens the crystal. The number of guests is fixed, as in a fast fracture, and every cell is neutral. The relaxed work takes them from their lowest form in the crystal to their lowest on a face, and the rigid one parts the crystal as it has relaxed around them. The rigid values are those of one cut. The cut one layer further along, or one that leaves the guests on the other half, can be weaker. Other defects of the same atoms in the crystal, such as an interstitial guest beside a vacancy, weren't searched, and may be lower. The z axis is the plane's normal, so a slab's upper face is (1 1 0).", "method": "PBEsol in VASP 6.6.1 (a patched build), on 28 sites that are 13.8 Å thick, in a cell of 4.83 × 4.83 Å at 109°, with about 12.5 Å of vacuum once they're apart. The learned potential PET-OMat ranked the plane's cuts, of which PBEsol's lowest was taken, and searched the clean faces for a reconstruction in this cell. It then relaxed the guest from the faces' outermost Fe sites, and from each sort of Fe site in the crystal, in 22 relaxations. PBEsol relaxed the lowest forms, and every value and structure here is DFT's. In the crystal the plane's lattice and the cell's lean were held, and its height relaxed on the coarser mesh, so the traction at no opening isn't quite zero. The guest was given no moment of its own in its relaxations. Proposed forms in which a layer peels off, or a whole dense plane of a clean face slides onto other sites, were left out, since in a metastable crystal they begin another phase. The slab's middle, with 4 of its atoms, was held as in the crystal. The rest was relaxed on 32 k-points, and the energy is on 100 k-points, with Methfessel–Paxton smearing of 0.16 eV and, where its faces differ, a dipole correction. A relaxation had that only if the slab has a gap and its two vacuum levels differ by over 1 eV. The closed cell has the same points in the plane, and its cut was opened by lengthening its third vector, with fewer points along that as it opens, which can move the curve's tail by up to 3% of the work. All values are from plane waves to 600 eV and the PAW datasets Fe_sv_GW and Pd_sv_GW. Stresses were corrected for the basis's Pulay stress. The runs had collinear spin, from a ferromagnetic start. r²SCAN, RPBE and r²SCAN+rVV10 repeated the key energies, and the traction at PBEsol's peak, as single points on its structures, strained to their own lattices, but for r²SCAN+rVV10, which is on r²SCAN's. The other functionals had the starting moments of PBEsol's magnetic states, and tried no others. Bader's charges are from critic2. Neighbours are listed out to 2.95 Å, or to 1.22 times the nearest one's distance if that is more, and gaps are those on the k-mesh. There is no spin–orbit coupling, zero-point motion or temperature.", "known_errors": "On the cases calculated so far, the main method missed its check against published measurements, most of them taken from abstracts or at second hand: against solutes' measured enthalpies of segregation to elements' surfaces, the sign was right in 63 of 69. The size was off by 85% (0.33 eV) at the median of 30, and typically 1.7 times the measured one, and the order was right in 87% of the pairs whose measurements differ by over 30%. In a few tests, a finer k-mesh, a thicker slab or single points in a second code, our DFT code, moved a guest's change in the relaxed work by about 0.01 eV, or under 1% of its cell's work. A harder search of 9 random cases moved none by over 0.01 eV. Those forms are included, but a face, or a guest on a site, may have a lower one too. The changes in the rigid work and the traction depend far more on the guest's form, and on how it lies to the cut: with N in AlN, two equally low forms give the first as 0.0 and −1.0 eV. r²SCAN overstates ferromagnetic metals' moments, so PBEsol is the main method here.", "change_in_the_relaxed_work_eV_per_guest": {"PBEsol": -1.08, "r2SCAN": -0.65, "RPBE": -0.8, "r2SCAN+rVV10": -0.66}, "agreement_on_that_change": "The methods agree on the sign. They span 0.43 eV, or 54% of their mean size.", "change_in_the_relaxed_work_percent": {"PBEsol": -13.4, "r2SCAN": -8.9, "RPBE": -12.6, "r2SCAN+rVV10": -7.9}, "change_in_the_rigid_work_eV_per_guest": {"PBEsol": -1.04, "r2SCAN": -0.61, "RPBE": -0.78, "r2SCAN+rVV10": -0.6}, "change_in_the_peak_traction_percent": {"PBEsol": -12.9, "r2SCAN": -6.1, "RPBE": -9.9, "r2SCAN+rVV10": -5.7}, "agreement_on_the_traction's_change": "The methods agree on the sign. They span 7.2 percentage points, or 83% of their mean size.", "relaxed_work_of_separation_J_per_m2": {"with_guests": {"PBEsol": 5.1, "r2SCAN": 4.64, "RPBE": 3.86, "r2SCAN+rVV10": 5.26}, "clean": {"PBEsol": 5.89, "r2SCAN": 5.09, "RPBE": 4.42, "r2SCAN+rVV10": 5.71}}, "peak_traction_GPa": {"with_guests": {"PBEsol": 35.2, "r2SCAN": 31.1, "RPBE": 27.2, "r2SCAN+rVV10": 32.9}, "clean": {"PBEsol": 40.4, "r2SCAN": 33.1, "RPBE": 30.2, "r2SCAN+rVV10": 34.9}}, "cut": {"bonds_broken_in_the_cell": "8 Fe–Fe of 2.41 Å, 8 Fe–Fe of 2.79 Å", "outermost_atoms": "4 Fe on both faces", "gap_between_its_atomic_planes_ang": 1.97}, "perfect_crystal_PBEsol": {"space_group": "Im-3m (229)", "conventional_cell_to_which_the_indices_refer": {"a_ang": 2.788}, "atoms": [{"element": "Fe", "neighbours_ang": "8 Fe at 2.415, 6 Fe at 2.788", "bader_charge_e": 0.0, "moment_muB": 2.11}]}, "guest_in_the_crystal_PBEsol": {"distance_from_the_cut's_middle_ang": 1.03, "neighbours_ang": "4 Fe at 2.415, 4 Fe at 2.524, 2 Fe at 2.788, 4 Fe at 2.827", "bader_charge_e": -0.69, "moment_muB": 0.52, "expansion_along_the_normal_ang": 0.18, "starts_on_the_coarser_mesh": [{"start": "one of the search's", "ended": "as the one given"}], "structure": {"cell_ang": [[4.829, 0.0, 0.0], [-1.61, 4.553, 0.0], [-0.805, -1.138, 13.985]], "atoms_ang": ["Fe 0.827 1.170 1.079", "Fe 1.610 2.277 3.055", "Fe 2.416 3.417 5.009", "Fe 3.218 4.551 6.978", "Fe 4.024 5.691 8.932", "Fe 4.806 6.797 10.908", "Fe -0.006 3.419 1.034", "Fe 0.805 4.553 3.028", "Fe 1.610 5.691 5.011", "Fe 2.414 6.829 6.975", "Fe 3.219 7.967 8.959", "Fe 4.030 9.102 10.953", "Fe 4.829 10.244 12.986", "Fe 3.225 1.134 1.034", "Fe 4.024 2.277 3.028", "Fe 4.829 3.415 5.011", "Fe 5.634 4.553 6.975", "Fe 6.438 5.691 8.959", "Fe 7.238 6.833 10.953", "Fe 8.048 7.967 12.986", "Fe 2.392 3.383 1.079", "Fe 3.220 4.553 3.035", "Fe 4.023 5.689 5.009", "Fe 4.830 6.831 6.978", "Fe 5.634 7.967 8.951", "Fe 6.461 9.137 10.908", "Fe 7.244 10.244 12.986", "Pd 5.634 7.967 12.986"]}}, "guest_on_a_face_PBEsol": {"face": "upper", "height_over_the_host's_outermost_atom_ang": 0.02, "neighbours_ang": "4 Fe at 2.415, 2 Fe at 2.516, 2 Fe at 2.790, 2 Fe at 2.844", "bader_charge_e": -0.67, "moment_muB": 0.43, "work_function_eV": {"upper_face": 4.99, "lower_face": 4.96}, "moment_muB_per_cell": 61.03, "starts_on_the_coarser_mesh": [{"start": "one of the search's", "ended": "as the one given"}], "structure": {"cell_ang": [[4.829, 0.0, 0.0], [-1.61, 4.553, 0.0], [0.0, 0.0, 24.3]], "atoms_ang": ["Fe 0.805 1.138 6.283", "Fe 1.609 2.275 8.239", "Fe 2.414 3.414 10.207", "Fe 3.219 4.552 12.164", "Fe 4.024 5.690 14.116", "Fe 4.816 6.810 16.096", "Fe 0.000 3.414 6.284", "Fe 0.805 4.552 8.239", "Fe 1.610 5.690 10.211", "Fe 2.414 6.829 12.164", "Fe 3.219 7.967 14.135", "Fe 4.025 9.105 16.125", "Fe 4.829 10.243 18.151", "Fe 3.219 1.138 6.284", "Fe 4.024 2.276 8.239", "Fe 4.829 3.414 10.211", "Fe 5.634 4.552 12.164", "Fe 6.439 5.690 14.135", "Fe 7.243 6.829 16.125", "Fe 8.048 7.967 18.151", "Fe 2.414 3.414 6.282", "Fe 3.220 4.553 8.239", "Fe 4.024 5.690 10.207", "Fe 4.829 6.829 12.164", "Fe 5.634 7.967 14.128", "Fe 6.452 9.124 16.096", "Fe 7.243 10.243 18.076", "Pd 5.634 7.967 18.175"]}}, "clean_slab_PBEsol": {"work_function_eV": 4.96, "moment_muB_per_cell": 61.67, "largest_move_from_the_crystal's_sites_ang": 0.02}, "rigid_opening_with_guests_PBEsol": {"columns": ["opening_ang", "energy_J_per_m2", "traction_GPa", "largest_moment_muB"], "rows": ["0 | 0.0 | 0.26 | 2.51", "0.25 | 0.398 | 27.1 | 2.64", "0.45 | 1.033 | 34.4 | 2.7", "0.55 | 1.384 | 35.2 | 2.71", "0.65 | 1.736 | 34.6 | 2.72", "0.9 | 2.56 | 30.1 | 2.74", "1.4 | 3.776 | 18.4 | 2.76", "2.2 | 4.711 | 6.46 | 2.75", "apart | 5.139 | – | 2.72"]}, "rigid_opening_clean_PBEsol": {"columns": ["opening_ang", "energy_J_per_m2", "traction_GPa", "largest_moment_muB"], "rows": ["0 | 0.0 | 0.29 | 2.11", "0.25 | 0.443 | 30.4 | 2.24", "0.45 | 1.163 | 39.3 | 2.31", "0.56 | 1.605 | 40.4 | 2.34", "0.65 | 1.967 | 39.9 | 2.36", "0.9 | 2.915 | 34.7 | 2.41", "1.4 | 4.304 | 20.9 | 2.45", "2.2 | 5.369 | 7.44 | 2.46", "apart | 5.894 | – | 2.43"]}, "run_times": ["PBEsol relaxation of the crystal, in VASP (1 atoms): 169 s on 16 vCPUs (AMD EPYC).", "a search of cuts and their faces on the learned potential PET-OMat (7 atoms): 67 s on 16 vCPUs (AMD EPYC).", "PBEsol relaxation of a slab, in VASP (7 atoms): 270 s on 16 vCPUs (AMD EPYC).", "PBEsol relaxation of a slab, from a shake, in VASP (7 atoms): 557 s on 16 vCPUs (AMD EPYC).", "a search of faces in a wider cell on the learned potential PET-OMat (28 atoms): 233 s on 16 vCPUs (AMD EPYC).", "PBEsol relaxation of a slab, in VASP, 2 runs (28 atoms): 2,000 to 5,025 s each on 32 vCPUs (AMD EPYC).", "PBEsol relaxation of a slab, from a shake, in VASP (28 atoms): 5,585 s on 32 vCPUs (AMD EPYC).", "a search of a guest's sites on the learned potential PET-OMat (28 atoms): 65 s on 16 vCPUs (AMD EPYC).", "PBEsol single point of the closed cell, in VASP, 3 runs (28 atoms): 568 to 5,796 s each on 32 vCPUs (AMD EPYC, Intel Xeon).", "PBEsol single point of a slab, in VASP, 4 runs (28 atoms): 3,114 to 4,569 s each on 32 vCPUs (AMD EPYC, Intel Xeon).", "PBEsol single point of a partly opened cut, in VASP, 14 runs (28 atoms): 2,906 to 7,144 s each on 32 vCPUs (AMD EPYC, Intel Xeon).", "r²SCAN relaxation of the crystal, in VASP (1 atoms): 167 s on 16 vCPUs (AMD EPYC).", "r²SCAN single point of the closed cell, in VASP, 2 runs (28 atoms): 5,014 to 7,471 s each on 32 vCPUs (AMD EPYC).", "r²SCAN single point of a slab, in VASP, 4 runs (28 atoms): 3,963 to 9,962 s each on 32 vCPUs (AMD EPYC).", "r²SCAN single point of a partly opened cut, in VASP, 2 runs (28 atoms): 6,422 to 8,408 s each on 32 vCPUs (AMD EPYC).", "RPBE relaxation of the crystal, in VASP (1 atoms): 84 s on 16 vCPUs (AMD EPYC).", "RPBE single point of the closed cell, in VASP, 2 runs (28 atoms): 3,640 to 6,268 s each on 32 vCPUs (AMD EPYC).", "RPBE single point of a slab, in VASP, 4 runs (28 atoms): 3,108 to 6,121 s each on 32 vCPUs (AMD EPYC).", "RPBE single point of a partly opened cut, in VASP, 2 runs (28 atoms): 5,025 to 5,280 s each on 32 vCPUs (AMD EPYC, Intel Xeon).", "r²SCAN+rVV10 single point of the closed cell, in VASP, 2 runs (28 atoms): 4,925 to 7,228 s each on 32 vCPUs (Intel Xeon).", "r²SCAN+rVV10 single point of a slab, in VASP, 4 runs (28 atoms): 5,366 to 10,532 s each on 32 vCPUs (Intel Xeon).", "r²SCAN+rVV10 single point of a partly opened cut, in VASP, 2 runs (28 atoms): 8,259 to 8,282 s each on 32 vCPUs (AMD EPYC, Intel Xeon).", "PBEsol relaxation of the crystal with its guest, in VASP (28 atoms): 2,729 s on 32 vCPUs (AMD EPYC)."]}